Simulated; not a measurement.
{"material": "P4₂/mnm GeO₂(100) on P2/c LuTaO₄(010)", "family": "junctions of semiconductors and insulators", "design": {"substrate": "LuTaO4", "film": "GeO2", "fit": 1}, "method": "One abrupt interface between two stoichiometric slabs in vacuum, at 0 K, with the film strained to the substrate. Indices are on the axes of each space group's standard setting. Each crystal was relaxed beforehand in r²SCAN+rVV10 in VASP. The learned potential PET-MAD ranked its faces and endings, and with D3 chose the arrangement, and but for magnetic metals and some other magnets set the film's thinning and inner displacements and each slab's far face, which DFT holds as they are. r²SCAN+rVV10 in our DFT code (PAW, 480 eV, dipole correction) relaxed up to 6 Å on each side of the interface, and the same atoms of each slab alone, for up to three pairs of endings. The values are those of the pair with the highest work of separation less the cost of its two cuts, which is the potential's less what the bare slabs gain in DFT. Band edges are those of the unstrained bulk crystals in HSE06, plus any spin–orbit shift from r²SCAN in VASP, lined up by the atoms' potentials in each slab's middle, and followed to the interface along any field there.", "check_against_measurements": {"summary": "The valence offsets were compared with published measurements on 103 pairs, whatever face was measured, and the conduction offsets on 40, many of them derived from measured gaps. They were 0.91 and 0.93 eV off (root mean square). Half of the valence offsets were within 0.38 eV, but 19 missed by over 1 eV, and the worst by 3.9 eV. Sorted afterwards, those with a face that is said to be made neutral by a partly filled plane, or with a warning of a field, did no better than predicting no change, and those with a gap of over 6 eV were about 1.2 eV off. The work and the dipole are unchecked. About a fifth of the library was added after this comparison: most of its magnets, ordered alloys and semimetals, every crystal of over 24 atoms, and those with Pr, Nd or a noble gas.", "properties": {"valence offset": {"bar": "missed, with a mean error in a change of 0.92 eV, against a bar of 0.35 and 1.76 for predicting no change", "least_change_taken_as_resolved": "0.95 eV"}, "conduction offset": {"bar": "missed, with a mean error in a change of 0.70 eV, against a bar of 0.35 and 1.42 for predicting no change", "least_change_taken_as_resolved": "0.95 eV"}}}, "known_limit": "Where our DFT code holds a lanthanide's 4f shell in the core, it uses pslibrary's PAW files with an added f projector. That projector was set by agreement with VASP, so a repeat in VASP isn't wholly independent.", "warnings": ["The 4f electrons of Lu are held in the core, as for a trivalent atom, by pslibrary's PAW files with an added f projector that was set by agreement with VASP.", "Nothing tests how far the two crystals would react in time, or whether this interface could be grown. Other faces, endings or oxygen contents can give very different values."], "substrate": {"formula": "LuTaO4", "space_group": "P2/c", "lattice_lengths_A": [5.021, 5.373, 5.188], "face": "(010)", "cells_in_the_ending": 1, "outer_planes_before_relaxing": "O₂, Lu at 0.8 Å, Ta at 1.2 Å, O₂ at 1.9 Å", "on_the_relaxed_bare_face": "each element's outermost atom lies at a depth of 0.0 Å for O, 1.0 Å for Lu and 1.1 Å for Ta", "hse06_gap_eV": 5.71, "r2scan_rvv10_gap_without_spin_orbit_coupling_eV": 4.63, "spin_orbit_coupling_included": true, "bare_ionisation_energy_eV": 8.83, "bare_electron_affinity_eV": 3.13}, "film": {"formula": "GeO2", "space_group": "P4_2/mnm", "lattice_lengths_A": [4.4, 4.4, 2.875], "face": "(100)", "cells_in_the_ending": 1, "outer_planes_before_relaxing": "O, Ge at 0.9 Å, O at 1.7 Å, O at 2.2 Å", "on_the_relaxed_bare_face": "each element's outermost atom lies at a depth of 0.0 Å for O and 1.0 Å for Ge", "note": "The lattice lengths are the unstrained crystal's, and the bare levels the strained film's.", "hse06_gap_eV": 3.75, "r2scan_rvv10_gap_without_spin_orbit_coupling_eV": 2.51, "spin_orbit_coupling_included": true, "bare_ionisation_energy_eV": 9.44, "bare_electron_affinity_eV": 5.69}, "fit": "4 cells of GeO₂(100) on 2 of LuTaO₄(010), with [011] along [001], in 51.8 Å² and 192 atoms; the film is strained by +3.8% and −1.3% in the plane and −1.0% along its normal", "values": {"valence_offset_eV": -0.63, "conduction_offset_eV": -2.59, "work_of_separation_J_per_m2": 0.25, "shortest_distance_across_A": 2.58, "interface_dipole_eV": -0.03, "alignment": "staggered (type II), with the lower conduction edge in GeO₂ and the higher valence edge in LuTaO₄"}, "standard_errors": {}, "definitions": {"valence_offset_eV": "The film's valence edge less the substrate's.", "conduction_offset_eV": "The film's conduction edge less the substrate's.", "work_of_separation_J_per_m2": "The energy to part the interface into two relaxed slabs, with the film still strained.", "shortest_distance_across_A": "The shortest distance between an atom of the substrate and one of the film.", "interface_dipole_eV": "How far joining raises the film's levels against the substrate's, from where a common vacuum level puts them."}, "search": ["the learned potential PET-MAD, with D3's dispersion, relaxed 32 placings, and has a work of separation of 0.25 J/m² for this one", "LuTaO₄ ends, before relaxing and in one cell of its face, in O₂, Lu at 0.8 Å, Ta at 1.2 Å, O₂ at 1.9 Å", "GeO₂ ends, before relaxing and in one cell of its face, in O, Ge at 0.9 Å, O at 1.7 Å, O at 2.2 Å"], "other_endings": [], "bonding": "shortest distance across 2.58 Å (O–O, the film's atom first); contacts within 1.17 times their covalent radii and 0.7 Å of both atoms' shortest: O–Lu 1.9 per nm² at 2.84 Å", "structure": {"cell_A": [[0.528, 5.161, 0.0], [-10.041, 0.0, 0.0], [0.0, 0.0, 53.76]], "symbols": "O O Lu Ta O O O O Ta Lu O O O O Lu Ta O O O O Ta Lu O O O O Lu Ta O O O O Ta Lu O O O O Lu Ta O O O O Ta Lu O O O O Lu Ta O O O O Ta Lu O O O O Lu Ta O O O O Ta Lu O O O O Lu Ta O O O O Ta Lu O O O O Lu Ta O O O O Ta Lu O O O Ge O O Ge O O Ge O O Ge O O Ge O O Ge O O Ge O O Ge O O Ge O O Ge O O Ge O O Ge O O Ge O O Ge O O Ge O O Ge O O Ge O O Ge O O Ge O O Ge O O Ge O O Ge O O Ge O O Ge O O Ge O O Ge O O Ge O O Ge O O Ge O O Ge O O Ge O O Ge O", "substrate_atoms": 96, "positions_from_the_learned_potential_A": [[-3.37, 2.39, 6.87], [-1.39, 0.19, 6.87], [-4.63, 3.87, 7.84], [-2.38, 1.29, 7.96], [-3.71, 0.05, 8.72], [-1.05, 2.53, 8.72], [-0.81, 5.13, 9.54], [-3.42, 2.61, 9.54], [-2.11, 3.87, 10.23], [0.13, 1.29, 10.59], [-0.95, 3.03, 11.41], [-3.28, 4.71, 11.41], [-3.57, 2.11, 12.3], [-1.19, 0.47, 12.3], [-4.62, 3.87, 13.11], [-2.38, 1.29, 13.49], [-3.16, 5.16, 14.2], [-1.07, 2.58, 14.2], [-1.33, 0.0, 14.91], [-3.43, 2.58, 14.91], [-2.11, 3.87, 15.62], [0.13, 1.29, 16.0], [-0.92, 3.05, 16.81], [-3.3, 4.69, 16.81], [-3.57, 2.11, 17.67], [-1.19, 0.47, 17.67], [-4.62, 3.87, 18.48], [-2.38, 1.29, 18.86], [-3.16, 5.16, 19.57], [-1.07, 2.58, 19.57], [-1.33, 0.0, 20.29], [-3.43, 2.58, 20.29], [-2.11, 3.87, 21.0], [0.13, 1.29, 21.38], [-0.92, 3.05, 22.19], [-3.3, 4.69, 22.19], [-3.59, 2.1, 23.11], [-1.23, 0.46, 23.05], [-4.63, 3.87, 23.91], [-2.41, 1.23, 24.27], [-3.13, 5.05, 24.94], [-1.11, 2.54, 24.88], [-0.77, 5.1, 25.71], [-3.44, 2.46, 25.9], [-2.1, 3.82, 26.48], [0.13, 1.3, 26.56], [-0.95, 2.84, 27.51], [-3.06, 4.85, 27.65], [-8.39, 2.39, 6.87], [-6.41, 0.19, 6.87], [0.39, 3.87, 7.84], [-7.4, 1.29, 7.96], [-8.73, 0.05, 8.72], [-6.07, 2.53, 8.72], [-5.83, 5.13, 9.54], [-8.44, 2.61, 9.54], [-7.14, 3.87, 10.23], [-4.89, 1.29, 10.59], [-5.97, 3.03, 11.41], [-8.3, 4.71, 11.41], [-8.59, 2.11, 12.3], [-6.21, 0.47, 12.3], [0.4, 3.87, 13.11], [-7.4, 1.29, 13.49], [-8.18, 5.16, 14.2], [-6.09, 2.58, 14.2], [-6.35, 0.0, 14.91], [-8.45, 2.58, 14.91], [-7.13, 3.87, 15.62], [-4.89, 1.29, 16.0], [-5.94, 3.05, 16.81], [-8.33, 4.69, 16.81], [-8.59, 2.11, 17.67], [-6.21, 0.47, 17.67], [0.4, 3.87, 18.48], [-7.4, 1.29, 18.86], [-8.18, 5.16, 19.57], [-6.09, 2.58, 19.57], [-6.35, 0.0, 20.29], [-8.45, 2.58, 20.29], [-7.13, 3.87, 21.0], [-4.89, 1.29, 21.38], [-5.94, 3.05, 22.19], [-8.33, 4.69, 22.19], [-8.54, 2.13, 23.05], [-6.2, 0.48, 23.11], [-9.64, 3.87, 23.9], [-7.36, 1.35, 24.27], [-8.66, 0.05, 24.9], [-6.11, 2.67, 24.96], [-6.32, 0.07, 25.89], [-8.48, 2.67, 25.69], [-7.15, 3.92, 26.5], [-4.89, 1.28, 27.0], [-6.26, 2.81, 27.66], [-8.24, 4.98, 27.53], [-4.49, 3.88, 46.89], [-6.05, 3.67, 45.93], [-5.89, 0.08, 45.15], [-5.56, 2.58, 44.55], [-3.82, 2.41, 43.74], [-6.86, 4.89, 42.9], [-4.47, 3.6, 42.41], [-6.2, 3.7, 41.56], [-5.29, 5.1, 40.71], [-5.55, 2.52, 40.24], [-3.82, 2.41, 39.39], [-6.86, 4.89, 38.53], [-4.48, 3.6, 38.06], [-6.2, 3.7, 37.21], [-5.29, 5.1, 36.36], [-5.55, 2.52, 35.89], [-3.82, 2.41, 35.03], [-6.85, 4.89, 34.17], [-4.48, 3.6, 33.69], [-6.2, 3.72, 32.87], [-5.82, 0.01, 32.04], [-5.61, 2.66, 31.44], [-3.7, 2.4, 30.7], [-7.35, 0.0, 29.72], [-7.13, 2.59, 46.89], [-8.7, 2.38, 45.93], [-8.0, 3.95, 45.15], [-8.2, 1.29, 44.55], [-6.46, 1.12, 43.74], [-9.5, 3.6, 42.9], [-7.12, 2.31, 42.41], [-8.85, 2.41, 41.56], [-7.93, 3.81, 40.71], [-8.19, 1.23, 40.24], [-6.47, 1.12, 39.39], [-9.5, 3.6, 38.53], [-7.12, 2.31, 38.06], [-8.85, 2.41, 37.21], [-7.93, 3.81, 36.36], [-8.19, 1.23, 35.89], [-6.47, 1.12, 35.03], [-9.49, 3.6, 34.17], [-7.12, 2.3, 33.68], [-8.84, 2.42, 32.85], [-7.92, 3.87, 32.02], [-8.27, 1.37, 31.42], [-6.34, 1.11, 30.69], [-9.51, 3.85, 29.72], [-9.78, 1.3, 46.89], [-1.3, 1.09, 45.93], [-0.61, 2.66, 45.15], [-0.8, 0.0, 44.55], [-8.58, 5.0, 43.74], [-2.1, 2.31, 42.9], [-9.76, 1.02, 42.41], [-1.45, 1.12, 41.56], [-0.53, 2.52, 40.71], [-0.26, 5.1, 40.24], [-8.58, 4.99, 39.39], [-2.1, 2.31, 38.53], [-9.76, 1.02, 38.06], [-1.45, 1.12, 37.21], [-0.53, 2.52, 36.36], [-0.26, 5.1, 35.89], [-8.58, 4.99, 35.03], [-2.1, 2.31, 34.17], [-9.76, 1.01, 33.68], [-1.44, 1.12, 32.85], [-0.53, 2.58, 32.03], [-0.89, 0.07, 31.43], [-8.41, 4.94, 30.63], [-2.15, 2.55, 29.76], [-2.38, 0.01, 46.89], [-3.41, 4.96, 45.93], [-3.25, 1.37, 45.15], [-2.91, 3.88, 44.55], [-1.18, 3.7, 43.74], [-4.74, 1.02, 42.9], [-1.83, 4.89, 42.41], [-3.56, 4.99, 41.56], [-3.17, 1.23, 40.71], [-2.91, 3.81, 40.24], [-1.18, 3.7, 39.39], [-4.74, 1.02, 38.53], [-1.84, 4.89, 38.06], [-3.56, 4.99, 37.21], [-3.17, 1.23, 36.36], [-2.91, 3.81, 35.89], [-1.18, 3.7, 35.03], [-4.74, 1.02, 34.18], [-1.84, 4.89, 33.7], [-3.56, 5.0, 32.87], [-3.2, 1.3, 32.04], [-3.0, 3.97, 31.45], [-1.05, 3.66, 30.66], [-4.79, 1.35, 29.65]], "relaxed_positions_A": [[-3.37, 2.39, 6.87], [-1.39, 0.19, 6.87], [-4.63, 3.87, 7.84], [-2.38, 1.29, 7.96], [-3.71, 0.05, 8.72], [-1.05, 2.53, 8.72], [-0.81, 5.13, 9.54], [-3.42, 2.61, 9.54], [-2.11, 3.87, 10.23], [0.13, 1.29, 10.59], [-0.95, 3.03, 11.41], [-3.28, 4.71, 11.41], [-3.57, 2.11, 12.3], [-1.19, 0.47, 12.3], [-4.62, 3.87, 13.11], [-2.38, 1.29, 13.49], [-3.16, 5.16, 14.2], [-1.07, 2.58, 14.2], [-1.33, 0.0, 14.91], [-3.43, 2.58, 14.91], [-2.11, 3.87, 15.62], [0.13, 1.29, 16.0], [-0.92, 3.05, 16.81], [-3.3, 4.69, 16.81], [-3.57, 2.11, 17.67], [-1.19, 0.47, 17.67], [-4.62, 3.87, 18.48], [-2.38, 1.29, 18.86], [-3.16, 5.16, 19.57], [-1.07, 2.58, 19.57], [-1.33, 0.0, 20.29], [-3.43, 2.58, 20.29], [-2.11, 3.87, 21.0], [0.13, 1.29, 21.38], [-0.92, 3.05, 22.19], [-3.3, 4.69, 22.19], [-3.59, 2.11, 23.08], [-1.21, 0.45, 23.04], [-4.63, 3.87, 23.87], [-2.41, 1.24, 24.23], [-3.16, 5.1, 24.93], [-1.09, 2.54, 24.86], [-0.77, 5.1, 25.66], [-3.44, 2.52, 25.82], [-2.09, 3.83, 26.44], [0.14, 1.3, 26.48], [-0.97, 2.81, 27.47], [-3.05, 4.9, 27.59], [-8.39, 2.39, 6.87], [-6.41, 0.19, 6.87], [0.39, 3.87, 7.84], [-7.4, 1.29, 7.96], [-8.73, 0.05, 8.72], [-6.07, 2.53, 8.72], [-5.83, 5.13, 9.54], [-8.44, 2.61, 9.54], [-7.14, 3.87, 10.23], [-4.89, 1.29, 10.59], [-5.97, 3.03, 11.41], [-8.3, 4.71, 11.41], [-8.59, 2.11, 12.3], [-6.21, 0.47, 12.3], [0.4, 3.87, 13.11], [-7.4, 1.29, 13.49], [-8.18, 5.16, 14.2], [-6.09, 2.58, 14.2], [-6.35, 0.0, 14.91], [-8.45, 2.58, 14.91], [-7.13, 3.87, 15.62], [-4.89, 1.29, 16.0], [-5.94, 3.05, 16.81], [-8.33, 4.69, 16.81], [-8.59, 2.11, 17.67], [-6.21, 0.47, 17.67], [0.4, 3.87, 18.48], [-7.4, 1.29, 18.86], [-8.18, 5.16, 19.57], [-6.09, 2.58, 19.57], [-6.35, 0.0, 20.29], [-8.45, 2.58, 20.29], [-7.13, 3.87, 21.0], [-4.89, 1.29, 21.38], [-5.94, 3.05, 22.19], [-8.33, 4.69, 22.19], [-8.56, 2.13, 23.04], [-6.19, 0.46, 23.08], [-9.64, 3.88, 23.85], [-7.37, 1.34, 24.23], [-8.68, 0.05, 24.88], [-6.08, 2.62, 24.95], [-6.32, 0.02, 25.82], [-8.48, 2.67, 25.66], [-7.16, 3.91, 26.47], [-4.89, 1.28, 26.8], [-6.25, 2.77, 27.61], [-8.22, 5.0, 27.5], [-4.51, 3.86, 46.85], [-6.07, 3.66, 45.89], [-5.91, 0.07, 45.11], [-5.58, 2.57, 44.52], [-3.84, 2.4, 43.7], [-6.88, 4.88, 42.86], [-4.5, 3.59, 42.38], [-6.22, 3.69, 41.53], [-5.31, 5.09, 40.67], [-5.57, 2.51, 40.2], [-3.85, 2.4, 39.35], [-6.88, 4.88, 38.5], [-4.5, 3.59, 38.03], [-6.22, 3.69, 37.17], [-5.31, 5.09, 36.32], [-5.57, 2.51, 35.85], [-3.85, 2.4, 35.0], [-6.87, 4.87, 34.16], [-4.5, 3.58, 33.67], [-6.22, 3.7, 32.83], [-5.84, 0.01, 32.02], [-5.62, 2.65, 31.43], [-3.7, 2.4, 30.67], [-7.31, -0.05, 29.71], [-7.16, 2.57, 46.85], [-8.72, 2.37, 45.89], [-8.03, 3.94, 45.11], [-8.22, 1.28, 44.52], [-6.48, 1.11, 43.7], [-9.52, 3.59, 42.86], [-7.14, 2.3, 42.38], [-8.87, 2.4, 41.53], [-7.95, 3.8, 40.67], [-8.21, 1.22, 40.2], [-6.49, 1.11, 39.35], [-9.52, 3.59, 38.5], [-7.14, 2.3, 38.03], [-8.87, 2.4, 37.17], [-7.95, 3.8, 36.32], [-8.21, 1.22, 35.85], [-6.49, 1.11, 35.0], [-9.51, 3.58, 34.15], [-7.14, 2.29, 33.66], [-8.86, 2.39, 32.81], [-7.94, 3.86, 32.0], [-8.29, 1.35, 31.37], [-6.31, 1.1, 30.65], [-9.49, 3.83, 29.71], [-9.8, 1.28, 46.85], [-1.32, 1.08, 45.89], [-0.63, 2.65, 45.11], [-0.82, -0.01, 44.52], [-8.6, 4.98, 43.7], [-2.12, 2.3, 42.86], [-9.78, 1.01, 42.38], [-1.47, 1.11, 41.53], [-0.55, 2.51, 40.67], [-0.29, 5.09, 40.2], [-8.6, 4.98, 39.35], [-2.12, 2.3, 38.5], [-9.78, 1.01, 38.03], [-1.47, 1.11, 37.17], [-0.55, 2.51, 36.32], [-0.29, 5.09, 35.85], [-8.6, 4.98, 35.0], [-2.11, 2.29, 34.15], [-9.78, 0.99, 33.65], [-1.47, 1.1, 32.81], [-0.55, 2.57, 32.02], [-0.92, 0.06, 31.4], [-8.37, 4.92, 30.59], [-2.13, 2.54, 29.75], [-2.4, -0.01, 46.85], [-3.43, 4.95, 45.89], [-3.27, 1.36, 45.11], [-2.94, 3.86, 44.52], [-1.2, 3.69, 43.7], [-4.76, 1.01, 42.86], [-1.85, 4.88, 42.38], [-3.58, 4.98, 41.53], [-3.19, 1.22, 40.67], [-2.93, 3.8, 40.2], [-1.2, 3.69, 39.35], [-4.76, 1.01, 38.5], [-1.86, 4.88, 38.03], [-3.58, 4.98, 37.17], [-3.19, 1.22, 36.32], [-2.93, 3.8, 35.85], [-1.2, 3.69, 35.0], [-4.76, 1.0, 34.16], [-1.86, 4.87, 33.67], [-3.58, 4.99, 32.84], [-3.22, 1.29, 32.03], [-3.03, 3.95, 31.43], [-1.03, 3.66, 30.64], [-4.77, 1.33, 29.64]], "largest_force_eV_per_A": 0.084}, "run_times": ["structure search with the learned potential PET-MAD and D3 (192 atoms): 755 s on 16 vCPUs (AMD EPYC).", "r²SCAN+rVV10 potentials and edges of a bulk crystal in our DFT code (12 atoms): 5 s on 16 vCPUs (AMD EPYC).", "HSE06 band edges of a bulk crystal in our DFT code (12 atoms): 39 s on 16 vCPUs (AMD EPYC).", "r²SCAN+rVV10 potentials and edges of a bulk crystal in our DFT code (6 atoms): 4 s on 16 vCPUs (AMD EPYC).", "HSE06 band edges of a bulk crystal in our DFT code (6 atoms): 5 s on 16 vCPUs (AMD EPYC).", "r²SCAN+rVV10 relaxation of a slab in our DFT code, 2 runs (96 to 192 atoms): 476 to 3,519 s each on 16 vCPUs (AMD EPYC, Intel Xeon).", "r²SCAN+rVV10 single point of a slab in our DFT code, 2 runs (96 to 192 atoms): 139 to 687 s each on 16 vCPUs (Intel Xeon).", "r²SCAN+rVV10 relaxation of a slab in our DFT code (96 atoms): 58 s on 16 vCPUs (AMD EPYC).", "r²SCAN+rVV10 single point of a slab in our DFT code (96 atoms): 24 s on 16 vCPUs (AMD EPYC)."]}